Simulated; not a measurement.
{"formula": "LuSAt", "space_group": "Pmmn", "property": "band gap", "method": {"name": "HSE06, without phonons or spin–orbit coupling, but for the values that name the coupling", "program": "dft", "known_error": "We have no test against measurement on compounds of Po or At, and in our tests on 56 of Tl, Pb or Bi, HSE06 without spin–orbit coupling missed the measured gap by 0.5 eV on average, and was usually too wide."}, "notes": ["The change that spin–orbit coupling makes to the gap is from HSE06 made self-consistent with it.", "In our tests on 16 gaps under 4 eV, HSE06 with the coupling was 0.2 eV narrower than measured on average, and it can be 1 eV narrower in an ionic crystal.", "The remaining notes are on the crystal's structure and ground state.", "Nearly all the compounds of At from which the hull is built are copies of like elements' compounds, so a missing competing phase is likelier than usual.", "Spin–orbit coupling, left out unless a result names it, is strong in At. In our r²SCAN tests it raised four astatides' formation energies by 0.2 eV per At atom, lowered KAtF₄'s by as much, and narrowed the astatides' gaps by up to 0.9 eV."], "structure": {"origin_choice": 2, "cell": {"a": 4.101, "b": 5.232, "c": 9.382}, "sites": [["Lu", "2a", 0.25, 0.25, 0.113], ["S", "2b", 0.25, 0.75, 0.0705], ["At", "2b", 0.25, 0.75, 0.6445]], "relaxed_in": "r²SCAN+rVV10", "starting_structure": "a guess, made by putting other elements into another crystal's structure, with its cell estimated from like compounds, by learned potentials and a fit to DFT's volumes"}, "values": {"band_gap_eV": 2.98, "gap_type": "direct", "valence_top_at": "Γ", "conduction_bottom_at": "Γ", "least_direct_gap_eV": 2.98, "band_gap_with_spin_orbit_eV": 2.36, "least_direct_gap_with_spin_orbit_eV": 2.36}, "ground_state": {"method": "r²SCAN+rVV10", "program": "dft", "energy_above_hull_meV_per_atom": 0, "band_gap_eV": 2.48, "band_gap_with_spin_orbit_eV": 1.91, "magnetic_order": "none"}, "run_times": {"this_property": ["HSE06 single point with band energies (6 atoms, 64 k-points, bands at 2 k-points): 26 s on 16 vCPUs (Intel Xeon).", "HSE06 single point (6 atoms, 16 k-points): 5 s on 16 vCPUs (AMD EPYC).", "HSE06+SOC single point (6 atoms, 16 k-points): 72 s on 16 vCPUs (AMD EPYC).", "Together these used 27 vCPU-minutes."]}}